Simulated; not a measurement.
{"formula": "Li2AgPS4", "space_group": "Pmn2_1", "property": "band gap", "method": {"name": "HSE06, without phonons or spin–orbit coupling, but for the values that name the coupling", "program": "dft", "known_error": "In our tests on 80 compounds of Cu or Ag, HSE06 missed the measured gap by 0.35 eV on average, and was usually too narrow."}, "notes": ["HSE06's band edges were sought on its k-mesh, at points where the ground state's bands lie at or near their edges, and where its own levels pointed to a narrower gap. So a place that symmetry doesn't fix is usually taken from those bands, and is only rough.", "Coordinates of k are in the reciprocal axes of the conventional cell."], "structure": {"cell": {"a": 7.708, "b": 6.566, "c": 6.35}, "sites": [["Li", "4b", 0.2451, 0.1877, 0], ["Ag", "2a", 0, 0.3496, 0.4942], ["P", "2a", 0, 0.6874, 0.9939], ["S", "2a", 0, 0.3904, 0.8941], ["S", "2a", 0, 0.7019, 0.3166], ["S", "4b", 0.2167, 0.8339, 0.8812]], "relaxed_in": "r²SCAN", "starting_structure": "a guess, made by putting other elements into another crystal's structure, and relaxing or resizing it with learned potentials"}, "values": {"band_gap_eV": 3.66, "gap_type": "indirect", "valence_top_at": "zone-boundary point k = (0, 0.5, 0)", "conduction_bottom_at": "near k = (0, 0, 0.4)", "least_direct_gap_eV": 3.74, "least_direct_gap_at": "zone-boundary point k = (0, 0.5, 0)", "band_gap_with_spin_orbit_eV": 3.65}, "ground_state": {"method": "r²SCAN", "program": "dft", "energy_above_hull_meV_per_atom": 0, "band_gap_eV": 2.89, "magnetic_order": "none"}, "notes_on_the_results": {"notes": ["The gap with spin–orbit coupling is HSE06's, less the 0.01 eV that the coupling takes from the gap in r²SCAN on this structure."]}, "run_times": {"this_property": ["HSE06 single point with band energies (16 atoms, 36 k-points, bands at 11 k-points): 37 s on 16 vCPUs (Intel Xeon).", "r²SCAN+SOC single point with band energies (16 atoms, 36 k-points, with a search for the band edges over many further k-points): 54 s on 16 vCPUs (Intel Xeon).", "Together these used 24 vCPU-minutes.", "Of these, the runs added for a study of the band edges with spin–orbit coupling (methods run: r²SCAN+SOC) used 14 vCPU-minutes.", "A calculation may also rest on runs that weren't added for it."]}}